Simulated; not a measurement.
{"series": "Adsorption of HfCl4 on bixbyite In₂O₃(111)", "what_changes": "how the surface is ended", "about": "These values are gathered from the members' own records, and the series may have further members that aren't given here. A pair of members is compared in the methods that have both. The methods disagree on it if two put it in opposite orders, each by more than any stated margin, and it's otherwise too close to tell if one is within that margin. Signs are counted likewise. A percentage is null where the mean size is within the margin. Agreement between methods doesn't show that they're right.", "quantities": [{"quantity": "adsorption energy, in eV", "methods_and_checks": ["Plane-wave PAW DFT, with one adsorbate in a periodic slab's cell. A learned potential proposed the poses, r²SCAN+rVV10 relaxed the best, and the other functionals took its lowest structure, which they relaxed again on metals and left as it was elsewhere, so another form may be lower in them. Each value is for the lowest structure found in which the adsorbate stays whole, counted from the clean slab and the free adsorbate, and is negative for binding. A member that reacted in every start, or in effect in its lowest structure, is missing. Reactions weren't searched for and no barrier was calculated, so a member with no remark on a lower product may be only metastable too. Members can also differ in their cell, as each one's coverage shows, and unlike surfaces in their slab's thickness and in how fully they're ended."], "members": [{"member": "bare bixbyite In₂O₃(111)", "note": "0.6 per nm²; Hf bonded to the surface's O at 1.96 Å, with 1 Hf–Cl bond much stretched; the search also met a lower product of a reaction, at -3.62 eV in r²SCAN+rVV10; its class is unchecked against measurements; its own record has a doubt", "r²SCAN+rVV10": -2.86, "rev-vdW-DF2": -2.38, "RPBE-D3": -2.26, "HSE06-D3": -3.06, "ωB97M-V": -3.02}, {"member": "fluorinated bixbyite In₂O₃(111), with 3.4 bridging F per nm²", "note": "0.6 per nm²; Hf bonded to the surface's F at 1.99 Å, with 1 In–O and 1 In–F bonds of the slab opened; its class is unchecked against measurements", "r²SCAN+rVV10": -2.79, "rev-vdW-DF2": -2.15, "RPBE-D3": -1.79, "HSE06-D3": -2.93, "ωB97M-V": -2.92}, {"member": "fluorinated bixbyite In₂O₃(111), with 10.1 F per nm²", "note": "0.6 per nm²; Hf bonded to the surface's F at 2.04 Å, with 2 In–F bonds of the slab opened; its class is unchecked against measurements", "r²SCAN+rVV10": -2.53, "rev-vdW-DF2": -1.87, "RPBE-D3": -1.35, "HSE06-D3": -2.65, "ωB97M-V": -2.62}, {"member": "hydroxylated bixbyite In₂O₃(111), with 3.4 bridging OH per nm²", "note": "0.6 per nm²; Hf bonded to the surface's O at 2.02 Å, hydrogen-bonded, with 2 In–O bonds of the slab opened; the search also met a lower product of a reaction, at -3.58 eV in r²SCAN+rVV10; its class is unchecked against measurements", "r²SCAN+rVV10": -3.09, "rev-vdW-DF2": -2.41, "RPBE-D3": -2.12, "HSE06-D3": -3.31, "ωB97M-V": -3.3}], "agreement": {"margin": 0.05, "all methods": {"on_each_member's_sign": {"agree": 4, "disagree": 0}, "on_each_pair's_order": {"agree": 5, "disagree": 1}}, "rev-vdW-DF2 against r²SCAN+rVV10": {"on_each_member's_sign": {"agree": 4, "disagree": 0}, "on_each_pair's_order": {"agree": 5, "disagree": 0, "too_close_to_tell": 1}, "mean_difference": 0.615, "mean_absolute_difference_as_percent_of_the_mean_size": 21.8, "mean_absolute_difference_in_changes_between_members_as_percent_of_their_mean_size": 35.4}, "RPBE-D3 against r²SCAN+rVV10": {"on_each_member's_sign": {"agree": 4, "disagree": 0}, "on_each_pair's_order": {"agree": 5, "disagree": 1}, "mean_difference": 0.937, "mean_absolute_difference_as_percent_of_the_mean_size": 33.3, "mean_absolute_difference_in_changes_between_members_as_percent_of_their_mean_size": 101.1}, "HSE06-D3 against r²SCAN+rVV10": {"on_each_member's_sign": {"agree": 4, "disagree": 0}, "on_each_pair's_order": {"agree": 6, "disagree": 0}, "mean_difference": -0.17, "mean_absolute_difference_as_percent_of_the_mean_size": 6.0, "mean_absolute_difference_in_changes_between_members_as_percent_of_their_mean_size": 20.6}, "ωB97M-V against r²SCAN+rVV10": {"on_each_member's_sign": {"agree": 4, "disagree": 0}, "on_each_pair's_order": {"agree": 6, "disagree": 0}, "mean_difference": -0.148, "mean_absolute_difference_as_percent_of_the_mean_size": 5.2, "mean_absolute_difference_in_changes_between_members_as_percent_of_their_mean_size": 22.3}}}]}